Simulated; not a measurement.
{"subject": "Diffusion of Ir along the Σ5 (310)[001] symmetric tilt boundary of Rh (fcc)", "series": ["Solutes and the host's own atoms diffusing along the Σ5 (310)[001] symmetric tilt boundary of Rh (fcc), in which the moving element changes", "Diffusion of Ir along grain boundaries of Rh (fcc), in which the boundary changes", "Diffusion of Ir along the Σ5 (310)[001] symmetric tilt boundary of metals, in which the host changes"], "method": "Plane-wave PAW r²SCAN, at a cutoff of 570 eV, with no spin–orbit coupling, zero-point energy, tunnelling or entropy. The periodic cell has 152 sites and one defect, 9.7 Å from its images. Its size is fixed, as are the atoms at its second boundary, 11.8 Å away. The perfect crystal's cell has 108 sites, and meshes that are about as dense. A learned potential proposed the defect's forms and the hops between them, some of several atoms at once, within about 4.5 Å of the boundary. An optimiser of ours then relaxed on r²SCAN's forces the forms that might be lowest, and the forms and saddles of the lowest routes, aiming at 0.03 eV/Å, on 4 k-points and with a Gaussian smearing of 0.25 eV. Those runs had no spin. It passed by those of the host's hops that the potential, corrected by the case's DFT results, put about 0.3 eV or more under their route's top. Hops in which atoms pass from site to site in a ring round the cell were left out. Each relaxed hop was traced from end to end, in steps that move no atom by more than about 1 Å, so a short one may have no points but its ends and its top. No frequencies were calculated. Each energy is a single point on 28 k-points, with a search for lower electronic states, extrapolated from a smearing of 0.15 eV. There the program solves a few k-points and interpolates to the rest, and the search's trials take a coarser mesh. The other methods are such single points on r²SCAN's deciding structures, on 28 k-points, scaled to their own volume of Rh: PBEsol (360 eV, lengths × 0.9943) and RPBE (360 eV, lengths × 1.0142). Lengths, charges and moments are r²SCAN's. A route is a chain of hops that carries Ir on without end, at least partly along the named direction, and its migration barrier is its highest point over that defect's lowest form. A guest and its vacancy or extra atom travel together, within about half the cell's width, so routes on which they part are left out. Each activation energy counts from the lowest state in its own cell, so where the boundary binds the mover it can have a higher one than the crystal and still carry more. An activation energy adds the cost of forming that defect from the lowest state of Ir in the same cell, with the host's atoms taken from or given to the perfect crystal.", "known_errors": "In random cases without a gap, a second search, twice as hard and on another potential, changed the easiest direction's value by 0.03 eV on average (2% of the mean value), and by over 0.1 eV in 4 of 32, and the other direction's by 0.02 eV on average (1% of the mean value), and by over 0.1 eV in 3 of 32. In tests, mostly of metals' grain boundaries, a new search in a cell of about twice the area changed the easiest direction's value by 0.15 eV on average (8% of the mean value), and by over 0.1 eV in 7 of 12, and the other direction's by 0.13 eV on average (6% of the mean value), and by over 0.1 eV in 3 of 11. One ordered boundary or interface at 0 K isn't a real one, which is more disordered and has many routes.", "lab_check": "This sort missed its lab check, of activation energies in metals. Differences between guests in one metal were off by 0.41 eV, or 148% of their measured size. Differences between metals' self-diffusion were off by 0.50 eV, or 54% of their measured size. Most guests' measurements are of the triple product, which includes segregation, and were compared with the route's top over the guest in the perfect crystal. The median of three of our higher-energy boundaries stood for a polycrystal. Each was taken in its easiest direction, though a real polycrystal needs the harder ones too.", "clean_boundary": {"method": "r²SCAN", "crystal": "fcc", "sigma": 5, "disorientation_deg": 36.87, "energy_J_m2": 1.458, "excess_volume_A": 0.35, "work_of_separation_J_m2": 4.14, "roomiest_hole_radius_A": 2.08, "roomiest_hole_radius_in_the_bulk_A": 1.9, "repeat_in_coincidence_cells": 1, "found_by": "A search of 3,467 trials on interatomic potentials, ranked by the learned PET-MAD, varied the grains' slide, the boundary's number of atoms and its repeat, at the crystal's composition. r²SCAN relaxed the lowest candidates, and this is the lowest of those that ended soundly, or the simplest that ties with it."}, "doubts": ["Some of these results are doubtful; see the notes after them."], "in_the_perfect_crystal": [{"defect": "Ir on a site", "searched": {"PET-MAD": {"starts": 5, "forms": 1}, "r²SCAN": {"forms": 1}}, "forms": [{"form": "A", "Ir": {"neighbours_A": {"Rh": [2.68, 2.68, 2.68, 2.68, 2.68, 2.68, 2.68, 2.68, 2.68, 2.68, 2.68, 2.68]}, "next_atom_beyond_those_A": 3.81, "Voronoi_volume_A3": 13.7, "from_the_nearest_Rh_site_A": 0.0, "Bader_charge_e": -0.15}, "over_the_lowest_form_eV": {"r²SCAN": 0.0}}], "lowest_form_over_the_lowest_state_of_Ir_here_eV": {"r²SCAN": 0.0, "PBEsol": 0.0, "RPBE": 0.0}}, {"defect": "Ir in place of Rh, with one Rh vacancy", "searched": {"PET-MAD": {"starts": 20, "forms": 5, "paths": 12}, "r²SCAN": {"forms": 5, "paths": 1}}, "forms": [{"form": "A", "Ir": {"neighbours_A": {"Rh": [2.67, 2.67, 2.67, 2.67, 2.68, 2.68, 2.68, 2.68, 2.7, 2.7, 2.7, 2.7]}, "next_atom_beyond_those_A": 3.8, "Voronoi_volume_A3": 13.7, "from_the_nearest_Rh_site_A": 0.02, "Bader_charge_e": -0.16}, "emptiest_Rh_site_before_it_was_emptied": {"neighbours_A": {"Rh": [2.69, 2.69, 2.69, 2.69, 2.69, 2.69, 2.69, 2.69, 2.69, 2.69, 2.69, 2.69]}, "next_atom_beyond_those_A": 3.8, "Voronoi_volume_A3": 13.7}, "nearest_atom_to_that_site_now_A": 2.64, "Ir_to_that_A": 3.78, "over_the_lowest_form_eV": {"r²SCAN": 0.0}}, {"form": "B", "Ir": {"neighbours_A": {"Rh": [2.68, 2.68, 2.68, 2.68, 2.68, 2.68, 2.69, 2.69, 2.69, 2.69, 2.69, 2.71]}, "next_atom_beyond_those_A": 3.8, "Voronoi_volume_A3": 13.7, "from_the_nearest_Rh_site_A": 0.01, "Bader_charge_e": -0.14}, "emptiest_Rh_site_before_it_was_emptied": {"neighbours_A": {"Rh": [2.69, 2.69, 2.69, 2.69, 2.69, 2.69, 2.69, 2.69, 2.69, 2.69, 2.69, 2.69]}, "next_atom_beyond_those_A": 3.8, "Voronoi_volume_A3": 13.7}, "nearest_atom_to_that_site_now_A": 2.64, "Ir_to_that_A": 5.36, "over_the_lowest_form_eV": {"r²SCAN": 0.03}}, {"form": "C", "Ir": {"neighbours_A": {"Rh": [2.64, 2.64, 2.64, 2.64, 2.67, 2.67, 2.69, 2.69, 2.69, 2.69, 2.7]}, "next_atom_beyond_those_A": 3.76, "Voronoi_volume_A3": 14.5, "from_the_nearest_Rh_site_A": 0.02, "Bader_charge_e": -0.14}, "emptiest_Rh_site_before_it_was_emptied": {"neighbours_A": {"Rh": [2.69, 2.69, 2.69, 2.69, 2.69, 2.69, 2.69, 2.69, 2.69, 2.69, 2.69, 2.69]}, "next_atom_beyond_those_A": 3.8, "Voronoi_volume_A3": 13.7}, "nearest_atom_to_that_site_now_A": 2.63, "Ir_to_that_A": 2.66, "over_the_lowest_form_eV": {"r²SCAN": 0.03}}, {"form": "D", "Ir": {"neighbours_A": {"Rh": [2.68, 2.68, 2.68, 2.68, 2.68, 2.68, 2.69, 2.69, 2.69, 2.69, 2.7, 2.7]}, "next_atom_beyond_those_A": 3.8, "Voronoi_volume_A3": 13.7, "from_the_nearest_Rh_site_A": 0.01, "Bader_charge_e": -0.16}, "emptiest_Rh_site_before_it_was_emptied": {"neighbours_A": {"Rh": [2.69, 2.69, 2.69, 2.69, 2.69, 2.69, 2.69, 2.69, 2.69, 2.69, 2.69, 2.69]}, "next_atom_beyond_those_A": 3.8, "Voronoi_volume_A3": 13.7}, "nearest_atom_to_that_site_now_A": 2.64, "Ir_to_that_A": 4.65, "over_the_lowest_form_eV": {"r²SCAN": 0.05}}], "lowest_form_over_the_lowest_state_of_Ir_here_eV": {"r²SCAN": 1.78, "PBEsol": 2.02, "RPBE": 1.67}, "main_hops": [{"hop": 1, "between_forms": ["C", "C"], "atoms_that_move_A": [["Ir", 2.64]], "Ir_at_the_top": {"neighbours_A": {"Rh": [2.46, 2.46, 2.46, 2.46, 2.87, 2.87, 2.87, 2.87]}, "next_atom_beyond_those_A": 3.54, "Voronoi_volume_A3": 17.1, "Bader_charge_e": -0.05}, "top_over_its_two_ends_eV": {"r²SCAN": [2.26, 2.26]}, "top_over_the_lowest_form_eV": {"r²SCAN": 2.29}}], "lowest_route_in_any_direction": {"hops_in_a_repeat": 4, "repeat_A": 2.69, "highest_hop": 1, "migration_barrier_eV": {"r²SCAN": 2.29, "PBEsol": 2.42, "RPBE": 2.12}}}, {"defect": "Ir as an interstitial, or on a site beside an interstitial Rh atom", "not_calculated": "The learned potential put this defect's forms, and any routes that it found, over 1 eV above another's."}], "at_the_boundary": [{"defect": "Ir on a site", "searched": {"PET-MAD": {"starts": 23, "forms": 7}, "r²SCAN": {"forms": 6}}, "forms": [{"form": "A", "Ir": {"height_A": 3.47, "neighbours_A": {"Rh": [2.62, 2.63, 2.68, 2.68, 2.68, 2.68, 2.69, 2.69, 2.69, 2.69, 2.7, 2.74]}, "next_atom_beyond_those_A": 3.8, "Voronoi_volume_A3": 13.6, "from_the_nearest_Rh_site_A": 0.01, "Bader_charge_e": -0.12}, "over_the_lowest_form_eV": {"r²SCAN": 0.0}}, {"form": "B", "Ir": {"height_A": 0.59, "neighbours_A": {"Rh": [2.45, 2.58, 2.58, 2.59, 2.59, 2.68, 2.68, 2.7, 2.7]}, "next_atom_beyond_those_A": 3.23, "Voronoi_volume_A3": 14.2, "from_the_nearest_Rh_site_A": 0.01, "Bader_charge_e": -0.17}, "over_the_lowest_form_eV": {"r²SCAN": 0.03}}, {"form": "C", "Ir": {"height_A": 1.78, "neighbours_A": {"Rh": [2.46, 2.61, 2.61, 2.61, 2.63, 2.63, 2.66, 2.67, 2.71, 2.71]}, "next_atom_beyond_those_A": 3.59, "Voronoi_volume_A3": 14.2, "from_the_nearest_Rh_site_A": 0.02, "Bader_charge_e": -0.13}, "over_the_lowest_form_eV": {"r²SCAN": 0.06}}], "lowest_form_over_the_lowest_state_of_Ir_here_eV": {"r²SCAN": 0.0, "PBEsol": 0.0, "RPBE": 0.0}}, {"defect": "Ir in place of Rh, with one Rh vacancy", "not_calculated": "The learned potential put this defect's forms, and any routes that it found, over 1 eV above another's."}, {"defect": "Ir as an interstitial, or on a site beside an interstitial Rh atom", "searched": {"PET-MAD": {"starts": 151, "forms": 53, "paths": 1254}, "r²SCAN": {"forms": 21, "paths": 11, "further_tops_looked_at": 15}}, "forms": [{"form": "A", "Ir": {"height_A": 0.58, "neighbours_A": {"Rh": [2.5, 2.54, 2.54, 2.55, 2.57, 2.57, 2.65, 2.65, 2.67, 2.96]}, "next_atom_beyond_those_A": 3.58, "Voronoi_volume_A3": 13.6, "from_the_nearest_Rh_site_A": 0.27, "Bader_charge_e": -0.16}, "Rh_atom_farthest_off_a_site": {"height_A": 1.22, "neighbours_A": {"Rh": [2.45, 2.49, 2.51, 2.53, 2.62, 2.66, 2.74, 2.77, 2.83]}, "next_atom_beyond_those_A": 3.12, "Voronoi_volume_A3": 14.4, "from_the_nearest_Rh_site_A": 1.46}, "Ir_to_that_A": 3.99, "host_atoms_well_off_their_sites": 4, "over_the_lowest_form_eV": {"r²SCAN": 0.0}}, {"form": "B", "Ir": {"height_A": 1.76, "neighbours_A": {"Rh": [2.51, 2.63, 2.64, 2.65, 2.65, 2.66, 2.66, 2.66, 2.67, 2.7, 2.73]}, "next_atom_beyond_those_A": 3.56, "Voronoi_volume_A3": 13.8, "from_the_nearest_Rh_site_A": 0.01, "Bader_charge_e": -0.13}, "Rh_atom_farthest_off_a_site": {"height_A": 1.22, "neighbours_A": {"Rh": [2.45, 2.49, 2.51, 2.52, 2.62, 2.66, 2.74, 2.78, 2.83, 3.11]}, "next_atom_beyond_those_A": 3.43, "Voronoi_volume_A3": 14.4, "from_the_nearest_Rh_site_A": 1.47}, "Ir_to_that_A": 5.06, "host_atoms_well_off_their_sites": 4, "over_the_lowest_form_eV": {"r²SCAN": 0.01}}, {"form": "C", "Ir": {"height_A": 1.78, "neighbours_A": {"Rh": [2.55, 2.57, 2.63, 2.63, 2.63, 2.66, 2.71, 2.71, 2.72, 2.72, 2.75, 2.75]}, "next_atom_beyond_those_A": 3.7, "Voronoi_volume_A3": 13.4, "from_the_nearest_Rh_site_A": 0.03, "Bader_charge_e": -0.12}, "Rh_atom_farthest_off_a_site": {"height_A": 1.22, "neighbours_A": {"Rh": [2.45, 2.48, 2.51, 2.52, 2.62, 2.66, 2.74, 2.78, 2.83]}, "next_atom_beyond_those_A": 3.11, "Voronoi_volume_A3": 14.5, "from_the_nearest_Rh_site_A": 1.47}, "Ir_to_that_A": 4.3, "host_atoms_well_off_their_sites": 4, "over_the_lowest_form_eV": {"r²SCAN": 0.03}}, {"form": "D", "Ir": {"height_A": 2.42, "neighbours_A": {"Rh": [2.52, 2.56, 2.58, 2.59, 2.59, 2.62, 2.66, 2.67, 2.67, 2.75, 2.8]}, "next_atom_beyond_those_A": 3.55, "Voronoi_volume_A3": 13.4, "from_the_nearest_Rh_site_A": 0.16, "Bader_charge_e": -0.14}, "Rh_atom_farthest_off_a_site": {"height_A": 1.22, "neighbours_A": {"Rh": [2.45, 2.49, 2.52, 2.52, 2.61, 2.65, 2.75, 2.77, 2.83, 3.1]}, "next_atom_beyond_those_A": 3.42, "Voronoi_volume_A3": 14.4, "from_the_nearest_Rh_site_A": 1.48}, "Ir_to_that_A": 4.08, "host_atoms_well_off_their_sites": 4, "over_the_lowest_form_eV": {"r²SCAN": 0.03}}, {"form": "E", "Ir": {"height_A": 0.01, "neighbours_A": {"Rh": [2.52, 2.53, 2.56, 2.63, 2.64, 2.66, 2.66, 2.7, 2.73, 2.9]}, "next_atom_beyond_those_A": 3.33, "Voronoi_volume_A3": 14.5, "from_the_nearest_Rh_site_A": 1.18, "Bader_charge_e": -0.13}, "Rh_atom_farthest_off_a_site": {"height_A": 1.23, "neighbours_A": {"Rh": [2.45, 2.48, 2.54, 2.62, 2.66, 2.77, 2.8, 2.81, 3.1], "Ir": [2.52]}, "next_atom_beyond_those_A": 3.45, "Voronoi_volume_A3": 14.6, "from_the_nearest_Rh_site_A": 1.47}, "Ir_to_that_A": 2.52, "host_atoms_well_off_their_sites": 3, "over_the_lowest_form_eV": {"r²SCAN": 0.14}}, {"form": "F", "Ir": {"height_A": 1.23, "neighbours_A": {"Rh": [2.46, 2.48, 2.51, 2.52, 2.63, 2.65, 2.7, 2.77, 2.79]}, "next_atom_beyond_those_A": 3.15, "Voronoi_volume_A3": 14.4, "from_the_nearest_Rh_site_A": 1.43, "Bader_charge_e": -0.13}, "Rh_atom_farthest_off_a_site": {"height_A": 1.21, "neighbours_A": {"Rh": [2.46, 2.49, 2.52, 2.52, 2.62, 2.74, 2.77, 2.81, 3.1], "Ir": [2.65]}, "next_atom_beyond_those_A": 3.42, "Voronoi_volume_A3": 14.4, "from_the_nearest_Rh_site_A": 1.48}, "Ir_to_that_A": 2.65, "host_atoms_well_off_their_sites": 3, "over_the_lowest_form_eV": {"r²SCAN": 0.16}}, {"form": "G", "Ir": {"height_A": 1.08, "neighbours_A": {"Rh": [2.6, 2.67, 2.67, 2.69, 2.7, 2.7, 2.71, 2.71, 2.73, 2.73, 2.76]}, "next_atom_beyond_those_A": 3.59, "Voronoi_volume_A3": 14.7, "from_the_nearest_Rh_site_A": 0.09, "Bader_charge_e": -0.16}, "Rh_atom_farthest_off_a_site": {"height_A": 1.21, "neighbours_A": {"Rh": [2.45, 2.49, 2.52, 2.52, 2.61, 2.66, 2.73, 2.86, 3.09], "Ir": [2.76]}, "next_atom_beyond_those_A": 3.38, "Voronoi_volume_A3": 14.4, "from_the_nearest_Rh_site_A": 1.49}, "Ir_to_that_A": 2.76, "host_atoms_well_off_their_sites": 4, "over_the_lowest_form_eV": {"r²SCAN": 0.17}}, {"form": "H", "Ir": {"height_A": 0.79, "neighbours_A": {"Rh": [2.43, 2.44, 2.44, 2.49, 2.52, 2.58, 2.58, 2.73, 2.88, 2.89]}, "next_atom_beyond_those_A": 3.32, "Voronoi_volume_A3": 13.1, "from_the_nearest_Rh_site_A": 1.83, "Bader_charge_e": -0.14}, "host_atoms_well_off_their_sites": 1, "over_the_lowest_form_eV": {"r²SCAN": 0.35}}], "lowest_form_over_the_lowest_state_of_Ir_here_eV": {"r²SCAN": 1.12, "PBEsol": 1.21, "RPBE": 1.02}, "main_hops": [{"hop": 1, "between_forms": ["C", "F"], "atoms_that_move_A": [["Rh", 1.64], ["Rh", 1.62], ["Rh", 1.45], ["Ir", 1.43], ["Rh", 1.2], ["Rh", 1.19], ["Rh", 1.17]], "Ir_at_the_top": {"height_A": 1.59, "neighbours_A": {"Rh": [2.46, 2.46, 2.47, 2.47, 2.56, 2.62, 2.65, 2.88, 3.06]}, "next_atom_beyond_those_A": 3.23, "Voronoi_volume_A3": 14.2, "Bader_charge_e": -0.11}, "top_over_its_two_ends_eV": {"r²SCAN": [0.35, 0.21]}, "top_over_the_lowest_form_eV": {"r²SCAN": 0.38}}, {"hop": 2, "between_forms": ["F", "G"], "atoms_that_move_A": [["Ir", 1.67], ["Rh", 1.61], ["Rh", 1.51], ["Rh", 1.43], ["Rh", 1.2], ["Rh", 1.2], ["Rh", 1.19]], "Ir_at_the_top": {"height_A": 1.17, "neighbours_A": {"Rh": [2.38, 2.48, 2.48, 2.51, 2.64, 2.64, 2.74, 2.74]}, "next_atom_beyond_those_A": 3.14, "Voronoi_volume_A3": 14.3, "Bader_charge_e": -0.09}, "top_over_its_two_ends_eV": {"r²SCAN": [0.24, 0.24]}, "top_over_the_lowest_form_eV": {"r²SCAN": 0.41}}, {"hop": 3, "between_forms": ["F", "H"], "atoms_that_move_A": [["Rh", 1.21], ["Rh", 1.09]], "Rh_at_the_top": {"height_A": 1.69, "neighbours_A": {"Rh": [2.45, 2.46, 2.51, 2.6, 2.62, 2.64, 2.83, 3.05], "Ir": [2.47]}, "next_atom_beyond_those_A": 3.22, "Voronoi_volume_A3": 14.3, "Bader_charge_e": 0.02}, "top_over_its_two_ends_eV": {"r²SCAN": [0.26, 0.07]}, "top_over_the_lowest_form_eV": {"r²SCAN": 0.42}}, {"hop": 4, "between_forms": ["G", "E"], "atoms_that_move_A": [["Rh", 1.67], ["Rh", 1.63], ["Rh", 1.48], ["Rh", 1.44], ["Ir", 1.25], ["Rh", 1.19], ["Rh", 1.18]], "Ir_at_the_top": {"height_A": 0.61, "neighbours_A": {"Rh": [2.56, 2.6, 2.63, 2.66, 2.71, 2.74, 2.85, 2.93, 2.94, 3.07, 3.14, 3.15, 3.22]}, "next_atom_beyond_those_A": 3.38, "Voronoi_volume_A3": 15.7, "Bader_charge_e": -0.14}, "top_over_its_two_ends_eV": {"r²SCAN": [0.35, 0.38]}, "top_over_the_lowest_form_eV": {"r²SCAN": 0.52}}], "lowest_route_along_[001]": {"hops_in_a_repeat": 4, "repeat_A": {"[001]": 3.8, "[1-30]": 0.0}, "highest_hop": 3, "migration_barrier_eV": {"r²SCAN": 0.42, "PBEsol": 0.41, "RPBE": 0.35}}, "lowest_route_along_[1-30]": {"hops_in_a_repeat": 6, "repeat_A": {"[001]": 0.0, "[1-30]": 6.01}, "highest_hop": 4, "migration_barrier_eV": {"r²SCAN": 0.52, "PBEsol": 0.48, "RPBE": 0.49}}}], "result": {"in the perfect crystal": {"carried_in_r²SCAN_by": "Ir in place of Rh, with one Rh vacancy", "activation_energy_eV": {"r²SCAN": 4.07, "PBEsol": 4.44, "RPBE": 3.78}}, "along [001]": {"carried_in_r²SCAN_by": "Ir as an interstitial, or on a site beside an interstitial Rh atom", "activation_energy_eV": {"r²SCAN": 1.54, "PBEsol": 1.62, "RPBE": 1.36}}, "along [1-30]": {"carried_in_r²SCAN_by": "Ir as an interstitial, or on a site beside an interstitial Rh atom", "activation_energy_eV": {"r²SCAN": 1.64, "PBEsol": 1.69, "RPBE": 1.51}}, "segregation_energy_eV_negative_if_bound": {"r²SCAN": -0.05, "PBEsol": -0.05, "RPBE": -0.04}, "easiest_top_over_the_lowest_state_in_the_perfect_crystal_eV": {"r²SCAN": 1.5, "PBEsol": 1.57, "RPBE": 1.32}, "easiest_direction_less_the_perfect_crystal_eV": {"r²SCAN": -2.53, "PBEsol": -2.82, "RPBE": -2.42}, "agreement": "The methods agree on the sign. In r²SCAN, PBEsol and RPBE the activation energy is lower along the boundary. They span 0.40 eV, or 14% of the largest.", "with_the_segregation_energy_counted": {"about": "That difference plus the segregation energy is the change in the activation energy of the flux of Ir, while it's dilute and in equilibrium with the perfect crystal. A strongly bound one soon fills its sites, and then gains less.", "easiest_direction_less_the_perfect_crystal_eV": {"r²SCAN": -2.57, "PBEsol": -2.87, "RPBE": -2.46}, "agreement": "The methods agree on the sign. In r²SCAN, PBEsol and RPBE that flux has a lower activation energy along the boundary. They span 0.41 eV, or 14% of the largest."}, "log10_rates": {"about": "The common logarithm of (kT/h) exp(−E/kT), per second, with that activation energy as E. The prefactor is assumed, and entropies and correlation are left out, so it may be off by a few powers of ten.", "at_100_C": {"easiest direction": {"r²SCAN": -7.9, "PBEsol": -9.0, "RPBE": -5.5, "spread": 3.5}, "perfect crystal": {"r²SCAN": -42.1, "PBEsol": -47.1, "RPBE": -38.2, "spread": 8.9}}, "at_400_C": {"easiest direction": {"r²SCAN": 1.6, "PBEsol": 1.0, "RPBE": 3.0, "spread": 2.0}, "perfect crystal": {"r²SCAN": -17.3, "PBEsol": -20.1, "RPBE": -15.2, "spread": 4.9}}}}, "structures": {"of": "Ir as an interstitial, or on a site beside an interstitial Rh atom, at the boundary, relaxed in r²SCAN", "cell_A": [[7.6012, 6.0093, 0.0], [-7.6012, 6.0093, 0.0], [0.0, 0.0, 23.541]], "boundary_at_z_A": 11.77, "symbols": "Rh Rh Rh Rh Rh Rh Rh Rh Rh Rh Rh Rh Rh Rh Rh Rh Rh Rh Rh Rh Rh Rh Rh Rh Rh Rh Rh Rh Rh Rh Rh Rh Rh Rh Rh Rh Rh Rh Rh Rh Rh Rh Rh Rh Rh Rh Rh Rh Rh Rh Rh Rh Rh Rh Rh Rh Rh Rh Rh Rh Rh Rh Rh Rh Rh Rh Rh Rh Rh Rh Rh Rh Rh Rh Rh Rh Rh Rh Rh Rh Rh Rh Rh Rh Rh Rh Rh Rh Rh Rh Rh Rh Rh Rh Rh Rh Rh Rh Rh Rh Rh Rh Rh Rh Rh Rh Rh Rh Rh Rh Rh Rh Rh Rh Rh Rh Rh Rh Rh Rh Rh Rh Rh Rh Rh Rh Rh Rh Rh Rh Rh Rh Rh Rh Rh Rh Rh Rh Rh Rh Rh Rh Rh Rh Rh Rh Rh Rh Rh Rh Rh Rh Ir", "lowest_form_A": [[-1.9, 8.8, 0.58], [-3.8, 6.89, 0.99], [-1.9, 11.11, 1.77], [-1.9, 8.11, 21.77], [-3.8, 9.9, 22.55], [-1.9, 11.8, 22.96], [1.9, 2.79, 0.58], [0.0, 0.88, 0.99], [1.9, 5.11, 1.77], [1.9, 2.1, 21.77], [0.0, 3.89, 22.55], [1.9, 5.79, 22.96], [1.9, 8.8, 0.58], [0.0, 6.89, 0.99], [1.9, 11.11, 1.77], [1.9, 8.11, 21.77], [0.0, 9.9, 22.55], [1.9, 11.8, 22.96], [5.7, 8.8, 0.58], [3.8, 6.89, 0.99], [5.7, 11.11, 1.77], [5.7, 8.11, 21.77], [3.8, 9.9, 22.55], [5.7, 11.8, 22.96], [-3.8, 9.31, 2.26], [-1.9, 7.51, 2.84], [-3.8, 11.7, 3.47], [-1.9, 9.89, 4.09], [-3.81, 8.09, 4.67], [-1.92, 6.31, 5.24], [-3.8, 10.51, 5.84], [-1.89, 8.69, 6.47], [-3.82, 6.9, 7.09], [-1.88, 11.11, 7.6], [-3.78, 9.3, 8.17], [-1.95, 7.46, 8.91], [-1.83, 9.84, 9.95], [-3.77, 7.51, 11.73], [-1.76, 6.06, 11.19], [-1.86, 9.28, 12.35], [-3.82, 11.13, 12.83], [-1.88, 6.93, 13.53], [-3.75, 8.74, 14.13], [-1.9, 10.52, 14.67], [-3.8, 6.32, 15.28], [-1.88, 8.12, 15.92], [-3.8, 9.92, 16.51], [-1.91, 11.71, 17.07], [-3.8, 7.51, 17.68], [-1.9, 9.32, 18.3], [-3.8, 11.12, 18.89], [-1.91, 6.9, 19.45], [-3.8, 8.7, 20.07], [-1.9, 10.52, 20.7], [-3.8, 6.3, 21.28], [0.0, 3.3, 2.26], [1.9, 1.5, 2.84], [-0.01, 5.7, 3.47], [1.9, 3.89, 4.1], [0.01, 2.09, 4.67], [1.9, 0.29, 5.25], [-0.0, 4.5, 5.84], [1.9, 2.68, 6.5], [0.01, 0.89, 7.09], [1.9, 5.07, 7.62], [-0.02, 3.29, 8.17], [1.9, 1.62, 9.11], [-0.02, 5.77, 9.34], [0.57, 3.66, 10.55], [-0.04, 1.5, 11.73], [-3.78, 11.78, 9.34], [1.9, 3.25, 12.57], [0.01, 5.12, 12.83], [1.9, 0.87, 13.56], [-0.06, 2.73, 14.13], [1.9, 4.53, 14.74], [-0.01, 0.31, 15.28], [1.9, 2.12, 15.92], [-0.01, 3.92, 16.51], [1.9, 5.71, 17.09], [-0.01, 1.5, 17.68], [1.9, 3.31, 18.31], [-0.0, 5.11, 18.89], [1.9, 0.88, 19.44], [-0.0, 2.69, 20.07], [1.9, 4.51, 20.7], [0.0, 0.3, 21.28], [0.0, 9.31, 2.24], [1.9, 7.5, 2.84], [0.0, 11.7, 3.47], [1.9, 9.89, 4.09], [-0.01, 8.11, 4.65], [1.9, 6.32, 5.24], [0.01, 10.51, 5.86], [1.9, 8.7, 6.46], [-0.01, 6.9, 7.02], [1.9, 11.14, 7.67], [-0.0, 9.27, 8.24], [1.9, 7.44, 8.85], [-0.01, 11.7, 9.49], [1.9, 9.8, 9.93], [0.02, 8.06, 10.76], [1.9, 5.99, 11.11], [1.9, 9.23, 12.34], [-0.0, 11.1, 12.83], [1.9, 6.91, 13.48], [0.0, 8.71, 14.06], [1.9, 10.5, 14.66], [0.0, 6.32, 15.28], [1.9, 8.11, 15.88], [0.0, 9.92, 16.48], [1.9, 11.72, 17.05], [0.0, 7.51, 17.68], [1.9, 9.32, 18.29], [-0.0, 11.11, 18.87], [1.9, 6.91, 19.46], [-0.0, 8.71, 20.07], [1.9, 10.52, 20.7], [-0.0, 6.31, 21.29], [3.8, 9.31, 2.24], [5.7, 7.51, 2.84], [3.8, 11.7, 3.47], [5.7, 9.89, 4.09], [3.81, 8.11, 4.65], [5.71, 6.31, 5.24], [3.78, 10.51, 5.87], [5.69, 8.68, 6.47], [3.8, 6.9, 7.02], [5.67, 11.11, 7.6], [3.8, 9.27, 8.24], [5.74, 7.46, 8.91], [3.8, 11.7, 9.49], [5.63, 9.84, 9.95], [3.78, 8.06, 10.76], [5.56, 6.06, 11.19], [5.66, 9.28, 12.35], [3.79, 11.1, 12.83], [5.68, 6.93, 13.53], [3.79, 8.71, 14.06], [5.69, 10.53, 14.68], [3.79, 6.32, 15.28], [5.68, 8.12, 15.92], [3.79, 9.92, 16.48], [5.71, 11.71, 17.07], [3.79, 7.51, 17.68], [5.7, 9.32, 18.3], [3.8, 11.11, 18.87], [5.7, 6.9, 19.45], [3.8, 8.7, 20.07], [5.7, 10.52, 20.7], [3.8, 6.31, 21.29], [-4.37, 9.66, 10.56], [1.9, -0.06, 11.19]], "top_of_the_easiest_route_A": [[-1.9, 8.8, 0.58], [-3.8, 6.89, 0.99], [-1.9, 11.11, 1.77], [-1.9, 8.11, 21.77], [-3.8, 9.9, 22.55], [-1.9, 11.8, 22.96], [1.9, 2.79, 0.58], [0.0, 0.88, 0.99], [1.9, 5.11, 1.77], [1.9, 2.1, 21.77], [0.0, 3.89, 22.55], [1.9, 5.79, 22.96], [1.9, 8.8, 0.58], [0.0, 6.89, 0.99], [1.9, 11.11, 1.77], [1.9, 8.11, 21.77], [0.0, 9.9, 22.55], [1.9, 11.8, 22.96], [5.7, 8.8, 0.58], [3.8, 6.89, 0.99], [5.7, 11.11, 1.77], [5.7, 8.11, 21.77], [3.8, 9.9, 22.55], [5.7, 11.8, 22.96], [-3.8, 9.3, 2.25], [-1.89, 7.5, 2.84], [-3.8, 11.69, 3.47], [-1.9, 9.88, 4.1], [-3.78, 8.09, 4.67], [-1.89, 6.29, 5.25], [-3.81, 10.49, 5.84], [-1.88, 8.67, 6.5], [-3.78, 6.87, 7.06], [-1.9, 11.06, 7.65], [-3.85, 9.26, 8.13], [-1.88, 7.44, 8.96], [-3.82, 11.7, 9.41], [-3.89, 7.84, 11.17], [-1.98, 5.98, 11.19], [-1.96, 9.3, 12.46], [-3.81, 11.17, 12.87], [-1.92, 6.94, 13.52], [-3.85, 8.76, 14.09], [-1.92, 10.57, 14.72], [-3.81, 6.36, 15.27], [-1.91, 8.15, 15.9], [-3.82, 9.95, 16.49], [-1.91, 11.74, 17.08], [-3.81, 7.53, 17.67], [-1.91, 9.34, 18.3], [-3.81, 11.13, 18.87], [-1.91, 6.91, 19.44], [-3.8, 8.71, 20.07], [-1.9, 10.52, 20.7], [-3.8, 6.31, 21.28], [0.0, 3.3, 2.24], [1.91, 1.49, 2.84], [0.0, 5.69, 3.47], [1.9, 3.88, 4.08], [0.0, 2.08, 4.62], [1.92, 0.28, 5.23], [0.0, 4.48, 5.86], [1.87, 2.65, 6.44], [0.0, 0.88, 6.98], [1.88, 5.07, 7.63], [0.02, 3.24, 8.26], [1.97, 1.44, 8.92], [0.02, 5.63, 9.52], [1.96, 3.8, 9.97], [0.01, 2.07, 10.79], [1.79, -0.01, 11.18], [1.85, 3.29, 12.37], [-0.01, 5.11, 12.82], [1.89, 0.95, 13.52], [-0.02, 2.73, 14.07], [1.88, 4.54, 14.66], [-0.01, 0.35, 15.32], [1.88, 2.14, 15.91], [-0.01, 3.94, 16.48], [1.89, 5.73, 17.06], [-0.01, 1.54, 17.7], [1.89, 3.33, 18.3], [-0.01, 5.12, 18.87], [1.9, 0.9, 19.45], [-0.0, 2.71, 20.08], [1.9, 4.51, 20.7], [-0.0, 0.3, 21.29], [0.0, 9.3, 2.26], [1.9, 7.5, 2.84], [0.0, 11.69, 3.47], [1.91, 9.88, 4.1], [0.0, 8.08, 4.68], [1.89, 6.29, 5.25], [0.0, 10.48, 5.87], [1.89, 8.67, 6.5], [-0.0, 6.88, 7.12], [1.91, 11.09, 7.62], [0.0, 9.28, 8.3], [1.89, 7.43, 8.93], [0.01, 11.86, 9.31], [2.2, 9.78, 9.94], [-0.01, 7.52, 11.62], [2.02, 6.04, 11.2], [1.95, 9.3, 12.37], [-0.02, 11.27, 12.97], [1.89, 6.95, 13.52], [0.0, 8.77, 14.11], [1.9, 10.56, 14.69], [-0.01, 6.35, 15.27], [1.9, 8.15, 15.9], [-0.01, 9.94, 16.5], [1.89, 11.74, 17.07], [-0.01, 7.53, 17.67], [1.9, 9.34, 18.3], [-0.01, 11.13, 18.89], [1.89, 6.91, 19.44], [-0.0, 8.71, 20.07], [1.9, 10.52, 20.7], [-0.0, 6.31, 21.28], [3.8, 9.3, 2.25], [5.7, 7.5, 2.84], [3.81, 11.69, 3.47], [5.7, 9.88, 4.08], [3.79, 8.09, 4.67], [5.7, 6.29, 5.24], [3.82, 10.49, 5.85], [5.74, 8.67, 6.44], [3.79, 6.87, 7.04], [5.73, 11.08, 7.65], [3.85, 9.25, 8.17], [5.69, 7.44, 8.86], [3.82, 11.66, 9.44], [5.7, 9.79, 9.94], [3.86, 7.99, 10.84], [5.75, 6.05, 11.16], [5.69, 9.26, 12.35], [3.79, 11.17, 12.86], [5.68, 6.96, 13.53], [3.8, 8.75, 14.08], [5.7, 10.54, 14.65], [3.78, 6.36, 15.28], [5.7, 8.15, 15.91], [3.8, 9.94, 16.48], [5.69, 11.74, 17.05], [3.79, 7.53, 17.68], [5.69, 9.34, 18.3], [3.8, 11.13, 18.87], [5.69, 6.91, 19.45], [3.8, 8.72, 20.07], [5.7, 10.52, 20.7], [3.8, 6.31, 21.29], [-2.43, 9.72, 10.08], [-0.09, 9.92, 10.85]]}, "notes_on_the_results": {"doubts": ["For Ir as an interstitial, or on a site beside an interstitial Rh atom, at the boundary: its highest hop along [1-30] moves 7 atoms at once, by 9.8 Å in all, in a cell only 9.7 Å wide, so its barrier may depend on that width."]}, "run_times": ["search for forms and paths on the learned potential PET-MAD, 20 runs (107 to 153 atoms): 2 to 3,048 s each on 8 vCPUs (AMD EPYC, Intel Xeon).", "search for forms and paths on the learned potential PET-MAD, 2 runs (151 to 153 atoms): 1,583 to 4,400 s each on 16 vCPUs (AMD EPYC).", "force constants on the learned potential PET-MAD, from which DFT's optimiser starts, 19 runs (152 to 153 atoms): 39 to 257 s each on 8 vCPUs (AMD EPYC, Intel Xeon).", "r²SCAN relaxations of forms, paths and saddles in the DFT code, 20 runs (152 to 153 atoms): 17 to 157 s each on one H100.", "r²SCAN single point, with a search for lower electronic states, in the DFT code, 21 runs (107 to 153 atoms): 43 to 85 s each on one H100.", "PBEsol stresses of the perfect crystal, for its lattice, in the DFT code (1 atoms): 6 s on 16 vCPUs (AMD EPYC).", "PBEsol single point, with a search for lower electronic states, in the DFT code, 7 runs (152 to 153 atoms): 25 to 66 s each on one H100.", "RPBE stresses of the perfect crystal, for its lattice, in the DFT code (1 atoms): 5 s on 16 vCPUs (AMD EPYC).", "RPBE single point, with a search for lower electronic states, in the DFT code, 7 runs (152 to 153 atoms): 26 to 32 s each on one H100.", "r²SCAN single point, with a search for lower electronic states, in the DFT code, 2 runs (108 to 152 atoms): 765 to 2,054 s each on 16 vCPUs (AMD EPYC, Intel Xeon).", "PBEsol single point, with a search for lower electronic states, in the DFT code (152 atoms): 24 s on one H200.", "RPBE single point, with a search for lower electronic states, in the DFT code (152 atoms): 23 s on one H200.", "r²SCAN relaxations of forms, paths and saddles in the DFT code, 6 runs (107 to 108 atoms): 317 to 872 s each on 8 vCPUs (AMD EPYC 9755).", "PBEsol single point, with a search for lower electronic states, in the DFT code, 5 runs (107 to 108 atoms): 139 to 464 s each on 8 vCPUs (AMD EPYC, AMD EPYC 9755).", "RPBE single point, with a search for lower electronic states, in the DFT code, 5 runs (107 to 108 atoms): 259 to 530 s each on 8 vCPUs (AMD EPYC, AMD EPYC 9755)."]}